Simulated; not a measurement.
{"formula": "NaOsOCl4", "space_group": "C2/m", "property": "effective masses", "method": {"name": "r²SCAN+rVV10 without spin–orbit coupling or phonons, as the bare bands' conductivity masses, averaged over each edge's carriers at 300 K", "program": "The DFT code and BoltzTraP2 26.3.1"}, "notes": ["The layers lie in the bc plane.", "A carrier's mass is the harmonic mean over directions.", "The distance to the next band is the least at one k-point, among the states within 0.1 eV of the edge.", "The masses are averaged over magnetic domains.", "Spin–orbit coupling on its heavy atoms can change the masses markedly.", "The moments are held in their order, which a real crystal may have lost at 300 K. Another order, even of nearly the same energy, can halve or double a heavy mass.", "The remaining notes are on the crystal's structure and ground state.", "Without a U, the gap in r²SCAN+rVV10 of a compound with moments on an open d shell can be several times too narrow.", "The magnetic orders were compared without spin–orbit coupling, which is strong on Os, and can change which is lowest.", "r²SCAN+rVV10 can choose the wrong magnetic order, or give one to a crystal that really has none."], "caution": "Some of these results are doubtful; see the notes after them.", "values": {"electron_mass_mₑ": 5.5, "electron_masses_by_direction_mₑ": {"at 4° from a": 2.6, "at 4° from the normal to the ab plane": 8.2, "along b": 28}, "electron_mass_within_layers_mₑ": 12, "electron_density_of_states_mass_mₑ": 6.9, "effective_density_of_conduction_states_at_300_K_per_cm3": 4.6e+20, "distance_to_the_next_conduction_band_of_its_spin_eV": 0.6, "hole_mass_mₑ": 0.77, "hole_masses_by_direction_mₑ": {"along b": 0.26, "at 6° from [101]": 25, "at 21° from c": 48}, "hole_mass_within_layers_mₑ": 0.52, "hole_density_of_states_mass_mₑ": 4.7, "effective_density_of_valence_states_at_300_K_per_cm3": 2.6e+20, "distance_to_the_next_valence_band_of_its_spin_eV": 0.02}, "structure": {"cell": {"a": 12.19, "b": 3.709, "c": 6.733, "beta": 107.04}, "sites": [["Na", "2a", 0, 0, 0], ["Os", "2d", 0, 0.5, 0.5], ["O", "2c", 0, 0, 0.5], ["Cl", "4i", 0.3573, 0, 0.1807], ["Cl", "4i", 0.364, 0, 0.6828]], "relaxed_in": "r²SCAN+rVV10", "starting_structure": "a guess, made by putting other elements into another crystal's structure, and relaxing or resizing it with learned potentials"}, "ground_state": {"method": "r²SCAN+rVV10", "program": "dft", "energy_above_hull_meV_per_atom": 0, "magnetic_order": "antiferromagnetic"}, "notes_on_the_results": {"notes": ["The gap of these bands, 0.40 eV, is well under HSE06's, 1.47, so a light band's mass is probably too light.", "The magnetic cell is twice as large as the crystal's primitive cell. That folds the bands, so the next band can be the same one, brought from another wavevector."], "on_the_method": {"known_error": "We have no test on magnets or on bands as narrow as its electrons', whose masses depend strongly on the functional, and whose real carriers often hop as small polarons."}}, "run_times": {"this_property": ["r²SCAN+rVV10 single point with band energies, 5 runs (14 atoms, 192 k-points, spin-polarised): from 25 s (bands at 320 k-points) to 37 s (bands at 267 k-points) on 16 vCPUs, summing to 2.6 min.", "BoltzTraP2, band interpolation and Boltzmann transport (14 atoms, 6 bands, 627 irreducible k-points): 9 s on 4 vCPUs (AMD EPYC).", "Together these used 42 vCPU-minutes."]}}